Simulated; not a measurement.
{"series": "Diffusion of Mn along the (10-11)[1-210] symmetric tilt boundary of metals", "what_changes": "the host", "about": "These values are gathered from the members' own records, and the series may have further members that aren't given here. A pair of members is compared in the methods that have both. The methods disagree on it if two put it in opposite orders, each by more than any stated margin, and it's otherwise too close to tell if one is within that margin. Signs are counted likewise. A percentage is null where the mean size is within the margin. Agreement between methods doesn't show that they're right.", "quantities": [{"quantity": "activation energy in the easiest direction, in eV", "methods_and_checks": [{"for": ["Co (hcp)"], "about": "Each activation energy counts from the lowest state in its own cell, so a boundary that binds the mover can have a higher one than the crystal and still carry more. H, B, C, N and O were made to travel only as interstitials. This sort missed its lab check, of activation energies in metals. Differences between guests in one metal were off by 0.41 eV, or 148% of their measured size. Differences between metals' self-diffusion were off by 0.50 eV, or 54% of their measured size. Most guests' measurements are of the triple product, which includes segregation, and were compared with the route's top over the guest in the perfect crystal. The median of three of our higher-energy boundaries stood for a polycrystal. Each was taken in its easiest direction, though a real polycrystal needs the harder ones too."}, {"for": ["Ru (hcp)"], "about": "r²SCAN forms and saddles in the DFT code, from a learned potential's search, with the other methods as single points on those structures, scaled to their own lattices. They're at 0 K, with one defect in a small periodic cell. Each activation energy counts from the lowest state in its own cell, so a boundary that binds the mover can have a higher one than the crystal and still carry more. H, B, C, N and O were made to travel only as interstitials. This sort missed its lab check, of activation energies in metals. Differences between guests in one metal were off by 0.41 eV, or 148% of their measured size. Differences between metals' self-diffusion were off by 0.50 eV, or 54% of their measured size. Most guests' measurements are of the triple product, which includes segregation, and were compared with the route's top over the guest in the perfect crystal. The median of three of our higher-energy boundaries stood for a polycrystal. Each was taken in its easiest direction, though a real polycrystal needs the harder ones too."}], "members": [{"member": "Co (hcp)"}, {"member": "Ru (hcp)", "r²SCAN": 3.87, "PBEsol": 4.36, "RPBE": 3.71}]}, {"quantity": "segregation energy of the lowest state, in eV (negative where it's bound)", "methods_and_checks": [{"for": ["Co (hcp)"], "about": "Each activation energy counts from the lowest state in its own cell, so a boundary that binds the mover can have a higher one than the crystal and still carry more. H, B, C, N and O were made to travel only as interstitials. This sort missed its lab check, of activation energies in metals. Differences between guests in one metal were off by 0.41 eV, or 148% of their measured size. Differences between metals' self-diffusion were off by 0.50 eV, or 54% of their measured size. Most guests' measurements are of the triple product, which includes segregation, and were compared with the route's top over the guest in the perfect crystal. The median of three of our higher-energy boundaries stood for a polycrystal. Each was taken in its easiest direction, though a real polycrystal needs the harder ones too."}, {"for": ["Ru (hcp)"], "about": "r²SCAN forms and saddles in the DFT code, from a learned potential's search, with the other methods as single points on those structures, scaled to their own lattices. They're at 0 K, with one defect in a small periodic cell. Each activation energy counts from the lowest state in its own cell, so a boundary that binds the mover can have a higher one than the crystal and still carry more. H, B, C, N and O were made to travel only as interstitials. This sort missed its lab check, of activation energies in metals. Differences between guests in one metal were off by 0.41 eV, or 148% of their measured size. Differences between metals' self-diffusion were off by 0.50 eV, or 54% of their measured size. Most guests' measurements are of the triple product, which includes segregation, and were compared with the route's top over the guest in the perfect crystal. The median of three of our higher-energy boundaries stood for a polycrystal. Each was taken in its easiest direction, though a real polycrystal needs the harder ones too."}], "members": [{"member": "Co (hcp)"}, {"member": "Ru (hcp)", "r²SCAN": -0.24, "PBEsol": -0.32, "RPBE": -0.25}]}, {"quantity": "activation energy in the easiest direction less the perfect crystal's, in eV", "methods_and_checks": [{"for": ["Co (hcp)"], "about": "Each activation energy counts from the lowest state in its own cell, so a boundary that binds the mover can have a higher one than the crystal and still carry more. H, B, C, N and O were made to travel only as interstitials. This sort missed its lab check, of activation energies in metals. Differences between guests in one metal were off by 0.41 eV, or 148% of their measured size. Differences between metals' self-diffusion were off by 0.50 eV, or 54% of their measured size. Most guests' measurements are of the triple product, which includes segregation, and were compared with the route's top over the guest in the perfect crystal. The median of three of our higher-energy boundaries stood for a polycrystal. Each was taken in its easiest direction, though a real polycrystal needs the harder ones too."}, {"for": ["Ru (hcp)"], "about": "r²SCAN forms and saddles in the DFT code, from a learned potential's search, with the other methods as single points on those structures, scaled to their own lattices. They're at 0 K, with one defect in a small periodic cell. Each activation energy counts from the lowest state in its own cell, so a boundary that binds the mover can have a higher one than the crystal and still carry more. H, B, C, N and O were made to travel only as interstitials. This sort missed its lab check, of activation energies in metals. Differences between guests in one metal were off by 0.41 eV, or 148% of their measured size. Differences between metals' self-diffusion were off by 0.50 eV, or 54% of their measured size. Most guests' measurements are of the triple product, which includes segregation, and were compared with the route's top over the guest in the perfect crystal. The median of three of our higher-energy boundaries stood for a polycrystal. Each was taken in its easiest direction, though a real polycrystal needs the harder ones too."}], "members": [{"member": "Co (hcp)"}, {"member": "Ru (hcp)", "r²SCAN": -1.11, "PBEsol": -0.91, "RPBE": -0.92}]}, {"quantity": "activation energy of that mover's dilute flux in the easiest direction less the perfect crystal's, in eV (with the segregation energy counted)", "methods_and_checks": [{"for": ["Co (hcp)"], "about": "Each activation energy counts from the lowest state in its own cell, so a boundary that binds the mover can have a higher one than the crystal and still carry more. H, B, C, N and O were made to travel only as interstitials. This sort missed its lab check, of activation energies in metals. Differences between guests in one metal were off by 0.41 eV, or 148% of their measured size. Differences between metals' self-diffusion were off by 0.50 eV, or 54% of their measured size. Most guests' measurements are of the triple product, which includes segregation, and were compared with the route's top over the guest in the perfect crystal. The median of three of our higher-energy boundaries stood for a polycrystal. Each was taken in its easiest direction, though a real polycrystal needs the harder ones too."}, {"for": ["Ru (hcp)"], "about": "r²SCAN forms and saddles in the DFT code, from a learned potential's search, with the other methods as single points on those structures, scaled to their own lattices. They're at 0 K, with one defect in a small periodic cell. Each activation energy counts from the lowest state in its own cell, so a boundary that binds the mover can have a higher one than the crystal and still carry more. H, B, C, N and O were made to travel only as interstitials. This sort missed its lab check, of activation energies in metals. Differences between guests in one metal were off by 0.41 eV, or 148% of their measured size. Differences between metals' self-diffusion were off by 0.50 eV, or 54% of their measured size. Most guests' measurements are of the triple product, which includes segregation, and were compared with the route's top over the guest in the perfect crystal. The median of three of our higher-energy boundaries stood for a polycrystal. Each was taken in its easiest direction, though a real polycrystal needs the harder ones too."}], "members": [{"member": "Co (hcp)"}, {"member": "Ru (hcp)", "r²SCAN": -1.35, "PBEsol": -1.23, "RPBE": -1.17}]}]}